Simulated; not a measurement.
{"material": "P6₃mc InN(11-20) on F-43m AlSb(110)", "family": "junctions of semiconductors and insulators", "design": {"substrate": "AlSb", "film": "InN", "fit": 1}, "method": "One abrupt interface between two stoichiometric slabs in vacuum, at 0 K, with the film strained to the substrate. Indices are on the axes of each space group's standard setting. Each crystal was relaxed beforehand in r²SCAN+rVV10 in VASP. The learned potential PET-MAD ranked its faces and endings, and with D3 chose the arrangement, and but for magnetic metals and some other magnets set the film's thinning and inner displacements and each slab's far face, which DFT holds as they are. r²SCAN+rVV10 in our DFT code (PAW, 480 eV, dipole correction) relaxed up to 6 Å on each side of the interface, and the same atoms of each slab alone, for up to three pairs of endings. The values are those of the pair with the highest work of separation less the cost of its two cuts, which is the potential's less what the bare slabs gain in DFT. Band edges are those of the unstrained bulk crystals in HSE06, plus any spin–orbit shift from r²SCAN in VASP, lined up by the atoms' potentials in each slab's middle, and followed to the interface along any field there.", "check_against_measurements": {"summary": "The valence offsets were compared with published measurements on 103 pairs, whatever face was measured, and the conduction offsets on 40, many of them derived from measured gaps. They were 0.91 and 0.93 eV off (root mean square). Half of the valence offsets were within 0.38 eV, but 19 missed by over 1 eV, and the worst by 3.9 eV. Sorted afterwards, those with a face that is said to be made neutral by a partly filled plane, or with a warning of a field, did no better than predicting no change, and those with a gap of over 6 eV were about 1.2 eV off. The work and the dipole are unchecked. About a fifth of the library was added after this comparison: most of its magnets, ordered alloys and semimetals, every crystal of over 24 atoms, and those with Pr, Nd or a noble gas.", "properties": {"valence offset": {"bar": "missed, with a mean error in a change of 0.92 eV, against a bar of 0.35 and 1.76 for predicting no change", "least_change_taken_as_resolved": "0.95 eV"}, "conduction offset": {"bar": "missed, with a mean error in a change of 0.70 eV, against a bar of 0.35 and 1.42 for predicting no change", "least_change_taken_as_resolved": "0.95 eV"}}}, "known_limit": "Our DFT code often warns that a k-mesh, which is shifted off Γ, lacks the crystal's symmetry. For 107 bulk crystals with that warning, the HSE06 gaps were within 0.1 eV of VASP's. Its effect on the slabs is untested.", "warnings": ["Nothing tests how far the two crystals would react in time, or whether this interface could be grown. Other faces, endings or oxygen contents can give very different values."], "caution": "Some of these results are doubtful; see the notes after them.", "substrate": {"formula": "AlSb", "space_group": "F-43m", "lattice_lengths_A": [6.165, 6.165, 6.165], "face": "(110)", "cells_in_the_ending": 1, "outer_planes_before_relaxing": "AlSb, AlSb at 2.2 Å", "on_the_relaxed_bare_face": "each element's outermost atom lies at a depth of 0.0 Å for Sb and 0.8 Å for Al", "hse06_gap_eV": 1.55, "r2scan_rvv10_gap_without_spin_orbit_coupling_eV": 1.45, "spin_orbit_coupling_included": true, "bare_ionisation_energy_eV": 5.07, "bare_electron_affinity_eV": 3.51}, "film": {"formula": "InN", "space_group": "P6_3mc", "lattice_lengths_A": [3.54, 3.54, 5.723], "face": "(11-20)", "cells_in_the_ending": 1, "outer_planes_before_relaxing": "In₂N₂, In₂N₂ at 1.8 Å", "on_the_relaxed_bare_face": "each element's outermost atom lies at a depth of 0.0 Å for N and 0.2 Å for In", "note": "The lattice lengths are the unstrained crystal's, and the bare levels the strained film's.", "hse06_gap_eV": 0.68, "r2scan_rvv10_gap_without_spin_orbit_coupling_eV": 0.04, "spin_orbit_coupling_included": true, "bare_ionisation_energy_eV": 5.98, "bare_electron_affinity_eV": 5.3}, "fit": "3 cells of InN(11-20) on 4 of AlSb(110), with [1-100] along [001], in 107.5 Å² and 244 atoms; the film is strained by +1.6% and +0.5% in the plane and −0.7% along its normal", "values": {"valence_offset_eV": -1.1, "conduction_offset_eV": -1.97, "work_of_separation_J_per_m2": 1.67, "shortest_distance_across_A": 1.78, "interface_dipole_eV": -0.18, "alignment": "a broken gap (type III), with the lower conduction edge in InN and the higher valence edge in AlSb"}, "standard_errors": {"valence_offset_eV": 0.2, "conduction_offset_eV": 0.2, "interface_dipole_eV": 0.2}, "definitions": {"valence_offset_eV": "The film's valence edge less the substrate's.", "conduction_offset_eV": "The film's conduction edge less the substrate's.", "work_of_separation_J_per_m2": "The energy to part the interface into two relaxed slabs, with the film still strained.", "shortest_distance_across_A": "The shortest distance between an atom of the substrate and one of the film.", "interface_dipole_eV": "How far joining raises the film's levels against the substrate's, from where a common vacuum level puts them.", "standard_errors": "Rough allowances for tied endings, a field in a slab, charge in r²SCAN's bands or a semimetal's gap on the k-mesh. They aren't statistical, and leave out the method's own error."}, "search": ["the learned potential PET-MAD, with D3's dispersion, relaxed 32 placings, and has a work of separation of 1.62 J/m² for this one", "AlSb ends, before relaxing and in one cell of its face, in AlSb, AlSb at 2.2 Å", "InN ends, before relaxing and in one cell of its face, in In₂N₂, In₂N₂ at 1.8 Å"], "other_endings": [], "bonding": "shortest distance across 1.78 Å (N–Al, the film's atom first); contacts within 1.17 times their covalent radii and 0.7 Å of both atoms' shortest: N–Al 4.7 per nm² at 1.78–1.86 Å, N–Sb 0.9 per nm² at 2.15 Å, In–Sb 4.7 per nm² at 2.78–3.09 Å", "structure": {"cell_A": [[0.0, 6.165, 0.0], [-17.438, 0.0, 0.0], [0.0, 0.0, 60.48]], "symbols": "Al Sb Al Sb Al Sb Al Sb Al Sb Al Sb Al Sb Al Sb Al Sb Al Sb Al Sb Al Sb Al Sb Al Sb Al Sb Al Sb Al Sb Al Sb Al Sb Al Sb Al Sb Al Sb Al Sb Al Sb Al Sb Al Sb Al Sb Al Sb Al Sb Al Sb Al Sb Al Sb Al Sb Al Sb Al Sb Al Sb Al Sb Al Sb Al Sb Al Sb Al Sb Al Sb Al Sb Al Sb In In N N In In N N In In N N In In N N In In N N In In N N In In N N In In N N In In N N In In N N In In N N In In N N In In N N In In N N In In N N In In N N In In N N In In N N In In N N In In N N In In N N In In N N In In N N In In N N In In N N In In N N In In N N In In N N In In N N In In N N In In N N In In N N In In N N In In N N In In N N In In N N In In N N In In N N In In N N", "substrate_atoms": 88, "positions_from_the_learned_potential_A": [[-13.08, 0.49, 8.65], [-10.9, 1.73, 7.84], [-10.9, 3.06, 10.17], [-13.08, 4.61, 10.31], [-13.08, 0.02, 12.47], [-10.9, 1.57, 12.42], [-10.9, 3.08, 14.62], [-13.08, 4.62, 14.62], [-13.08, 0.0, 16.8], [-10.9, 1.54, 16.8], [-10.9, 3.08, 18.98], [-13.08, 4.62, 18.98], [-13.08, 0.0, 21.16], [-10.9, 1.54, 21.16], [-10.9, 3.08, 23.34], [-13.08, 4.62, 23.34], [-13.06, 6.14, 25.55], [-10.9, 1.58, 25.53], [-10.87, 3.16, 27.68], [-13.16, 4.59, 27.74], [-12.99, 6.13, 29.93], [-10.93, 1.43, 29.66], [-8.73, 0.49, 8.65], [-6.54, 1.73, 7.84], [-6.54, 3.06, 10.17], [-8.72, 4.61, 10.31], [-8.72, 0.02, 12.47], [-6.54, 1.57, 12.42], [-6.54, 3.08, 14.62], [-8.72, 4.62, 14.62], [-8.72, 0.0, 16.8], [-6.54, 1.54, 16.8], [-6.54, 3.08, 18.98], [-8.72, 4.62, 18.98], [-8.72, 0.0, 21.16], [-6.54, 1.54, 21.16], [-6.54, 3.08, 23.34], [-8.72, 4.62, 23.34], [-8.74, 0.0, 25.54], [-6.53, 1.47, 25.39], [-6.51, 3.19, 27.37], [-8.65, 4.71, 27.77], [-7.4, 5.79, 30.06], [-6.02, 1.7, 29.46], [-4.37, 0.49, 8.65], [-2.18, 1.73, 7.84], [-2.18, 3.06, 10.17], [-4.36, 4.61, 10.31], [-4.36, 0.02, 12.47], [-2.18, 1.57, 12.42], [-2.18, 3.08, 14.62], [-4.36, 4.62, 14.62], [-4.36, 0.0, 16.8], [-2.18, 1.54, 16.8], [-2.18, 3.08, 18.98], [-4.36, 4.62, 18.98], [-4.36, 0.0, 21.16], [-2.18, 1.54, 21.16], [-2.18, 3.08, 23.34], [-4.36, 4.62, 23.34], [-4.34, 6.14, 25.57], [-2.16, 1.5, 25.47], [-2.3, 3.12, 27.56], [-4.38, 4.71, 27.84], [-4.96, 3.88, 30.62], [-2.17, 1.55, 29.67], [-0.01, 0.49, 8.65], [-15.26, 1.73, 7.84], [-15.26, 3.06, 10.17], [-17.44, 4.61, 10.31], [-0.0, 0.02, 12.47], [-15.26, 1.57, 12.42], [-15.26, 3.08, 14.62], [-17.44, 4.62, 14.62], [0.0, 0.0, 16.8], [-15.26, 1.54, 16.8], [-15.26, 3.08, 18.98], [0.0, 4.62, 18.98], [-17.44, 0.0, 21.16], [-15.26, 1.54, 21.16], [-15.26, 3.08, 23.34], [-17.44, 4.62, 23.34], [-0.0, 6.11, 25.56], [-15.26, 1.47, 25.49], [-15.29, 2.98, 27.64], [-0.0, 4.52, 27.73], [-0.19, 6.08, 29.9], [-15.35, 1.51, 29.92], [-3.28, 5.07, 52.39], [-6.19, 3.45, 52.39], [-7.07, 5.31, 52.64], [-4.16, 3.21, 52.64], [-3.42, 2.17, 50.92], [-6.33, 0.18, 50.92], [-7.06, 2.2, 50.88], [-4.15, 0.15, 50.88], [-3.42, 5.27, 49.09], [-6.32, 3.24, 49.09], [-7.04, 5.29, 49.14], [-4.14, 3.22, 49.13], [-3.43, 2.2, 47.37], [-6.33, 0.15, 47.37], [-7.05, 2.19, 47.37], [-4.15, 0.15, 47.37], [-3.43, 5.28, 45.61], [-6.33, 3.23, 45.61], [-7.05, 5.28, 45.61], [-4.15, 3.23, 45.61], [-3.43, 2.2, 43.86], [-6.33, 0.15, 43.86], [-7.05, 2.19, 43.86], [-4.15, 0.15, 43.86], [-3.43, 5.28, 42.1], [-6.33, 3.23, 42.1], [-7.05, 5.28, 42.1], [-4.15, 3.23, 42.1], [-3.43, 2.2, 40.34], [-6.33, 0.15, 40.34], [-7.05, 2.19, 40.34], [-4.15, 0.15, 40.34], [-3.43, 5.28, 38.58], [-6.33, 3.23, 38.58], [-7.05, 5.28, 38.58], [-4.15, 3.23, 38.58], [-3.43, 2.2, 36.83], [-6.33, 0.15, 36.83], [-7.05, 2.19, 36.83], [-4.15, 0.15, 36.83], [-3.42, 5.34, 35.05], [-6.34, 3.19, 35.0], [-7.01, 5.26, 34.96], [-4.15, 3.3, 35.08], [-3.36, 2.4, 33.3], [-6.2, 0.07, 33.16], [-7.17, 2.03, 33.31], [-4.03, 0.34, 33.29], [-2.92, 5.73, 31.6], [-7.66, 2.97, 31.37], [-6.4, 4.85, 31.29], [-3.47, 3.69, 31.59], [-9.09, 5.07, 52.39], [-12.0, 3.45, 52.39], [-12.88, 5.31, 52.64], [-9.97, 3.21, 52.64], [-9.23, 2.17, 50.92], [-12.14, 0.18, 50.92], [-12.87, 2.2, 50.88], [-9.96, 0.15, 50.88], [-9.23, 5.27, 49.09], [-12.13, 3.24, 49.09], [-12.86, 5.29, 49.14], [-9.95, 3.22, 49.13], [-9.24, 2.2, 47.37], [-12.15, 0.15, 47.37], [-12.87, 2.19, 47.37], [-9.96, 0.15, 47.37], [-9.24, 5.28, 45.61], [-12.15, 3.23, 45.61], [-12.87, 5.28, 45.61], [-9.96, 3.23, 45.61], [-9.24, 2.2, 43.86], [-12.15, 0.15, 43.86], [-12.87, 2.19, 43.86], [-9.96, 0.15, 43.86], [-9.24, 5.28, 42.1], [-12.15, 3.23, 42.1], [-12.87, 5.28, 42.1], [-9.96, 3.23, 42.1], [-9.24, 2.2, 40.34], [-12.15, 0.15, 40.34], [-12.87, 2.19, 40.34], [-9.96, 0.15, 40.34], [-9.24, 5.28, 38.58], [-12.15, 3.23, 38.58], [-12.87, 5.28, 38.58], [-9.96, 3.23, 38.58], [-9.24, 2.2, 36.83], [-12.15, 0.15, 36.83], [-12.87, 2.19, 36.83], [-9.96, 0.15, 36.83], [-9.2, 5.31, 35.07], [-12.18, 3.25, 35.1], [-12.9, 5.27, 35.09], [-10.04, 3.34, 35.23], [-9.34, 2.22, 33.61], [-12.29, 0.16, 33.33], [-12.83, 2.25, 33.27], [-10.16, 0.27, 33.47], [-9.47, 5.73, 31.61], [-11.85, 3.22, 31.56], [-12.93, 5.15, 31.53], [-9.66, 3.6, 31.96], [-14.91, 5.07, 52.39], [-0.38, 3.45, 52.39], [-1.25, 5.31, 52.64], [-15.79, 3.21, 52.64], [-15.05, 2.17, 50.92], [-0.51, 0.18, 50.92], [-1.25, 2.2, 50.88], [-15.78, 0.15, 50.88], [-15.04, 5.27, 49.09], [-0.51, 3.24, 49.09], [-1.23, 5.29, 49.14], [-15.76, 3.22, 49.13], [-15.05, 2.2, 47.37], [-0.52, 0.15, 47.37], [-1.24, 2.19, 47.37], [-15.77, 0.15, 47.37], [-15.05, 5.28, 45.61], [-0.52, 3.23, 45.61], [-1.24, 5.28, 45.61], [-15.77, 3.23, 45.61], [-15.05, 2.2, 43.86], [-0.52, 0.15, 43.86], [-1.24, 2.19, 43.86], [-15.77, 0.15, 43.86], [-15.05, 5.28, 42.1], [-0.52, 3.23, 42.1], [-1.24, 5.28, 42.1], [-15.77, 3.23, 42.1], [-15.05, 2.2, 40.34], [-0.52, 0.15, 40.34], [-1.24, 2.19, 40.34], [-15.77, 0.15, 40.34], [-15.05, 5.28, 38.58], [-0.52, 3.23, 38.58], [-1.24, 5.28, 38.58], [-15.77, 3.23, 38.58], [-15.05, 2.2, 36.83], [-0.52, 0.15, 36.83], [-1.24, 2.19, 36.83], [-15.77, 0.15, 36.83], [-15.04, 5.22, 35.16], [-0.5, 3.23, 35.09], [-1.22, 5.27, 35.05], [-15.76, 3.19, 35.03], [-15.0, 2.12, 33.33], [-0.36, 0.17, 33.4], [-1.17, 2.17, 33.35], [-15.64, 0.06, 33.34], [-15.13, 4.96, 31.69], [-0.7, 3.12, 31.48], [-0.68, 5.28, 31.51], [-15.83, 2.92, 31.46]], "relaxed_positions_A": [[-13.08, 0.49, 8.65], [-10.9, 1.73, 7.84], [-10.9, 3.06, 10.17], [-13.08, 4.61, 10.31], [-13.08, 0.02, 12.47], [-10.9, 1.57, 12.42], [-10.9, 3.08, 14.62], [-13.08, 4.62, 14.62], [-13.08, 0.0, 16.8], [-10.9, 1.54, 16.8], [-10.9, 3.08, 18.98], [-13.08, 4.62, 18.98], [-13.08, 0.0, 21.16], [-10.9, 1.54, 21.16], [-10.9, 3.08, 23.34], [-13.08, 4.62, 23.34], [-13.05, 6.15, 25.54], [-10.89, 1.58, 25.53], [-10.85, 3.18, 27.69], [-13.15, 4.61, 27.75], [-12.98, 6.12, 29.97], [-10.92, 1.43, 29.66], [-8.73, 0.49, 8.65], [-6.54, 1.73, 7.84], [-6.54, 3.06, 10.17], [-8.72, 4.61, 10.31], [-8.72, 0.02, 12.47], [-6.54, 1.57, 12.42], [-6.54, 3.08, 14.62], [-8.72, 4.62, 14.62], [-8.72, 0.0, 16.8], [-6.54, 1.54, 16.8], [-6.54, 3.08, 18.98], [-8.72, 4.62, 18.98], [-8.72, 0.0, 21.16], [-6.54, 1.54, 21.16], [-6.54, 3.08, 23.34], [-8.72, 4.62, 23.34], [-8.73, 0.01, 25.55], [-6.53, 1.48, 25.41], [-6.52, 3.21, 27.38], [-8.64, 4.75, 27.81], [-7.38, 5.79, 30.12], [-6.02, 1.72, 29.47], [-4.37, 0.49, 8.65], [-2.18, 1.73, 7.84], [-2.18, 3.06, 10.17], [-4.36, 4.61, 10.31], [-4.36, 0.02, 12.47], [-2.18, 1.57, 12.42], [-2.18, 3.08, 14.62], [-4.36, 4.62, 14.62], [-4.36, 0.0, 16.8], [-2.18, 1.54, 16.8], [-2.18, 3.08, 18.98], [-4.36, 4.62, 18.98], [-4.36, 0.0, 21.16], [-2.18, 1.54, 21.16], [-2.18, 3.08, 23.34], [-4.36, 4.62, 23.34], [-4.34, 6.15, 25.56], [-2.17, 1.51, 25.47], [-2.32, 3.14, 27.54], [-4.39, 4.75, 27.86], [-4.93, 3.84, 30.69], [-2.11, 1.52, 29.63], [-0.01, 0.49, 8.65], [-15.26, 1.73, 7.84], [-15.26, 3.06, 10.17], [-17.44, 4.61, 10.31], [-0.0, 0.02, 12.47], [-15.26, 1.57, 12.42], [-15.26, 3.08, 14.62], [-17.44, 4.62, 14.62], [0.0, 0.0, 16.8], [-15.26, 1.54, 16.8], [-15.26, 3.08, 18.98], [0.0, 4.62, 18.98], [-17.44, 0.0, 21.16], [-15.26, 1.54, 21.16], [-15.26, 3.08, 23.34], [-17.44, 4.62, 23.34], [0.0, 6.12, 25.55], [-15.25, 1.47, 25.48], [-15.27, 3.0, 27.63], [-0.01, 4.51, 27.71], [-0.15, 6.04, 29.9], [-15.34, 1.5, 29.92], [-3.29, 5.07, 52.41], [-6.2, 3.44, 52.41], [-7.07, 5.31, 52.65], [-4.17, 3.2, 52.65], [-3.43, 2.16, 50.94], [-6.33, 0.18, 50.94], [-7.06, 2.2, 50.89], [-4.16, 0.14, 50.89], [-3.42, 5.26, 49.11], [-6.33, 3.24, 49.11], [-7.05, 5.28, 49.15], [-4.15, 3.22, 49.15], [-3.43, 2.19, 47.38], [-6.34, 0.15, 47.38], [-7.06, 2.19, 47.38], [-4.15, 0.15, 47.38], [-3.43, 5.27, 45.63], [-6.34, 3.23, 45.63], [-7.06, 5.27, 45.63], [-4.15, 3.23, 45.63], [-3.43, 2.19, 43.87], [-6.34, 0.15, 43.87], [-7.06, 2.19, 43.87], [-4.15, 0.15, 43.87], [-3.43, 5.27, 42.11], [-6.34, 3.23, 42.11], [-7.06, 5.27, 42.11], [-4.15, 3.23, 42.11], [-3.43, 2.19, 40.36], [-6.34, 0.15, 40.36], [-7.06, 2.19, 40.36], [-4.15, 0.15, 40.35], [-3.43, 5.27, 38.6], [-6.34, 3.23, 38.6], [-7.06, 5.27, 38.6], [-4.15, 3.23, 38.6], [-3.43, 2.19, 36.84], [-6.34, 0.15, 36.84], [-7.06, 2.19, 36.84], [-4.15, 0.15, 36.84], [-3.43, 5.35, 35.05], [-6.34, 3.18, 35.01], [-7.02, 5.26, 34.98], [-4.16, 3.3, 35.11], [-3.38, 2.39, 33.33], [-6.22, 0.05, 33.16], [-7.18, 2.03, 33.33], [-4.05, 0.34, 33.3], [-2.92, 5.76, 31.6], [-7.67, 2.98, 31.39], [-6.35, 4.82, 31.32], [-3.42, 3.71, 31.64], [-9.1, 5.07, 52.41], [-12.01, 3.44, 52.41], [-12.89, 5.31, 52.65], [-9.98, 3.2, 52.65], [-9.24, 2.16, 50.94], [-12.15, 0.18, 50.94], [-12.88, 2.2, 50.89], [-9.97, 0.14, 50.89], [-9.23, 5.26, 49.11], [-12.14, 3.24, 49.11], [-12.86, 5.28, 49.15], [-9.96, 3.22, 49.15], [-9.25, 2.19, 47.38], [-12.15, 0.15, 47.38], [-12.87, 2.19, 47.38], [-9.97, 0.15, 47.38], [-9.25, 5.27, 45.63], [-12.15, 3.23, 45.63], [-12.87, 5.27, 45.63], [-9.97, 3.23, 45.63], [-9.25, 2.19, 43.87], [-12.15, 0.15, 43.87], [-12.87, 2.19, 43.87], [-9.97, 0.15, 43.87], [-9.25, 5.27, 42.11], [-12.15, 3.23, 42.11], [-12.87, 5.27, 42.11], [-9.97, 3.23, 42.11], [-9.25, 2.19, 40.36], [-12.15, 0.15, 40.36], [-12.87, 2.19, 40.36], [-9.97, 0.15, 40.35], [-9.25, 5.27, 38.6], [-12.15, 3.23, 38.6], [-12.87, 5.27, 38.6], [-9.97, 3.23, 38.6], [-9.25, 2.19, 36.84], [-12.15, 0.15, 36.84], [-12.87, 2.19, 36.84], [-9.97, 0.15, 36.84], [-9.22, 5.3, 35.08], [-12.19, 3.24, 35.1], [-12.91, 5.27, 35.11], [-10.04, 3.34, 35.25], [-9.35, 2.2, 33.62], [-12.3, 0.15, 33.33], [-12.85, 2.24, 33.28], [-10.18, 0.26, 33.51], [-9.45, 5.74, 31.65], [-11.84, 3.22, 31.58], [-12.95, 5.13, 31.55], [-9.68, 3.6, 31.99], [-14.91, 5.07, 52.41], [-0.38, 3.44, 52.41], [-1.26, 5.31, 52.65], [-15.79, 3.2, 52.65], [-15.05, 2.16, 50.94], [-0.52, 0.18, 50.94], [-1.25, 2.2, 50.89], [-15.78, 0.14, 50.89], [-15.05, 5.26, 49.11], [-0.52, 3.24, 49.11], [-1.24, 5.28, 49.15], [-15.77, 3.22, 49.15], [-15.06, 2.19, 47.38], [-0.53, 0.15, 47.38], [-1.25, 2.19, 47.38], [-15.78, 0.15, 47.38], [-15.06, 5.27, 45.63], [-0.53, 3.23, 45.63], [-1.25, 5.27, 45.63], [-15.78, 3.23, 45.63], [-15.06, 2.19, 43.87], [-0.53, 0.15, 43.87], [-1.25, 2.19, 43.87], [-15.78, 0.15, 43.87], [-15.06, 5.27, 42.11], [-0.53, 3.23, 42.11], [-1.25, 5.27, 42.11], [-15.78, 3.23, 42.11], [-15.06, 2.19, 40.36], [-0.53, 0.15, 40.36], [-1.25, 2.19, 40.36], [-15.78, 0.15, 40.35], [-15.06, 5.27, 38.6], [-0.53, 3.23, 38.6], [-1.25, 5.27, 38.6], [-15.78, 3.23, 38.6], [-15.06, 2.19, 36.84], [-0.53, 0.15, 36.84], [-1.25, 2.19, 36.84], [-15.78, 0.15, 36.84], [-15.04, 5.21, 35.16], [-0.51, 3.23, 35.1], [-1.23, 5.27, 35.06], [-15.77, 3.18, 35.04], [-15.01, 2.12, 33.32], [-0.37, 0.17, 33.4], [-1.19, 2.16, 33.37], [-15.64, 0.05, 33.35], [-15.14, 4.94, 31.71], [-0.75, 3.12, 31.49], [-0.66, 5.28, 31.52], [-15.87, 2.91, 31.45]], "largest_force_eV_per_A": 0.013}, "notes_on_the_results": {"warnings": ["r²SCAN all but closes InN's gap, so its edges are less sure.", "In r²SCAN's narrower gaps the two crystals' bands overlap, so charge that passes between them may make the offsets too small.", "The joined cell has rearranged, moving an atom of Al in AlSb by 2.5 Å and an atom of In in InN by 1.4 Å, and another search could end elsewhere."]}, "run_times": ["structure search with the learned potential PET-MAD and D3 (244 atoms): 536 s on 16 vCPUs (AMD EPYC).", "r²SCAN+rVV10 potentials and edges of a bulk crystal in our DFT code, 2 runs (2 to 4 atoms): 4 to 8 s each on 16 vCPUs (AMD EPYC).", "HSE06 band edges of a bulk crystal in our DFT code, 2 runs (2 to 4 atoms): 6 to 15 s each on 16 vCPUs (AMD EPYC).", "r²SCAN+rVV10 relaxation of a slab in our DFT code (244 atoms): 760 s on 60 vCPUs (AMD EPYC).", "r²SCAN+rVV10 single point of a slab in our DFT code (244 atoms): 208 s on 60 vCPUs (AMD EPYC).", "r²SCAN+rVV10 relaxation of a slab in our DFT code, 2 runs (88 to 156 atoms): 90 to 209 s each on 16 vCPUs (AMD EPYC, Intel Xeon).", "r²SCAN+rVV10 single point of a slab in our DFT code, 2 runs (88 to 156 atoms): 52 to 109 s each on 16 vCPUs (AMD EPYC)."]}